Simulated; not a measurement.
{"formula": "Ba5GeSb2", "space_group": "Pnma", "property": "orbital make-up of the electronic states", "method": {"name": "r²SCAN+rVV10, with Löwdin's projections of the states", "program": "our DFT code", "known_error": "In our tests on 61 crystals, our DFT code and VASP agreed within 0.05 eV on a centre and 1 point on a share nine times in ten, but another choice of orbitals often changes a share by 10 to 60% of itself, and typically moves a centre by 0.1 eV, or by 0.3 for an early metal's d and 0.7 for a metal's p."}, "notes": ["Our DFT code projects the states on free atoms' orbitals, made orthogonal by Löwdin's method, and our own script averages over energy, so counts and shares are approximate.", "A shell's centre is the mean energy of the middle 80% of its filled states, over all its element's atoms, and its marks are the means around their 10% and 90% points. Its count includes its share of the bonds, so a formally empty shell has one too.", "Energies are from the valence-band top, and states are counted down to −17 eV. A shell may have gaps between its marks, so its centre is a mean and needn't be a level. Weight in a distant band can pull a mark far out, and the centre too.", "The shares of the highest filled and the lowest empty state are means over any states that are degenerate with them. Those within 0.3 eV can differ, since a flatter band nearby can outweigh that state.", "The rest of the states lies in shells that aren't named, such as most elements' outer s, or in no orbital, as between the atoms. Most metals' empty p shells aren't projected on, so their neighbours' counts and shares take in part of that weight.", "The empty d shell of Ba is projected on for the shares, and not for the counts.", "The d shell of Ba is wide enough to take in part of the neighbours' states, so its weight in the filled states can be too high.", "These states are calculated without spin–orbit coupling, which would split Ba 5p and Sb 5p.", "The remaining notes are on the crystal's structure and ground state.", "Without spin–orbit coupling, a narrow gap in r²SCAN+rVV10 of a compound of Sb, Te, Hg or Tl can be too wide as well as too narrow."], "structure": {"cell": {"a": 14.012, "b": 10.415, "c": 8.897}, "sites": [["Ba", "4c", 0.0003, 0.25, 0.0561], ["Ba", "4c", 0.2165, 0.25, 0.3283], ["Ba", "4c", 0.2988, 0.25, 0.8497], ["Ba", "8d", 0.0759, 0.0264, 0.6827], ["Ge", "4c", 0.4885, 0.25, 0.0594], ["Sb", "8d", 0.1686, 0.5058, 0.0618]], "relaxed_in": "r²SCAN+rVV10", "starting_structure": "a guess, made by putting other elements into another crystal's structure, and relaxing or resizing it with learned potentials"}, "values": {"filled_shells": {"Ba 5p": {"electrons_per_atom": 6.0, "centre_eV": -13.66, "lower_mark_eV": -14.1, "upper_mark_eV": -13.4}, "Ge 4s": {"electrons_per_atom": 1.7, "centre_eV": -6.75, "lower_mark_eV": -7.4, "upper_mark_eV": -6.7}, "Ge 4p": {"electrons_per_atom": 4.3, "centre_eV": -0.52, "lower_mark_eV": -2.4, "upper_mark_eV": -0.2}, "Sb 5s": {"electrons_per_atom": 1.8, "centre_eV": -7.97, "lower_mark_eV": -8.1, "upper_mark_eV": -7.8}, "Sb 5p": {"electrons_per_atom": 5.0, "centre_eV": -1.19, "lower_mark_eV": -1.9, "upper_mark_eV": -0.5}}, "shares_within_0.3_eV_of_the_valence_band_top_percent": {"Ge 4p": 47, "Ba 5d": 30, "Sb 5p": 15, "the rest": 8}, "shares_within_0.3_eV_of_the_conduction_band_bottom_percent": {"Ba 5d": 75, "Ge 4p": 5, "Sb 5p": 2, "Ge 4s": 2, "the rest": 15}, "shares_of_the_highest_filled_state_percent": {"Ge 4p": 57, "Ba 5d": 20, "Sb 5p": 11, "the rest": 10}, "shares_of_the_lowest_empty_state_percent": {"Ba 5d": 80, "Ge 4p": 6, "Sb 5p": 2, "the rest": 13}}, "ground_state": {"method": "r²SCAN+rVV10", "program": "our DFT code", "energy_above_hull_meV_per_atom": 0, "magnetic_order": "none"}, "notes_on_the_results": {"notes": ["The highest energy at which Ba 5p holds most of the states is −13.31 eV, and the next band begins 4.95 eV above that."]}, "run_times": {"this_property": ["Our DFT code, r²SCAN+rVV10 single point with density of states, 2 runs (32 atoms, 36 k-points, 168-point k-mesh for the density of states): 4.3 min each on 16 vCPUs (AMD EPYC).", "Of these, the runs added for the analysis of the shells (methods run: r²SCAN+rVV10) used 68 vCPU-minutes.", "Of these, the runs added for the analysis of the band edges (methods run: r²SCAN+rVV10) used 69 vCPU-minutes.", "A calculation may also rest on runs that weren't added for it."]}}